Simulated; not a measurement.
{"material": "I4/mmm Na₂HgO₂(110) on F-43m InP(110)", "family": "junctions of semiconductors and insulators", "design": {"substrate": "InP", "film": "Na2HgO2", "fit": 1}, "method": "One abrupt interface between two stoichiometric slabs in vacuum, at 0 K, with the film strained to the substrate. Indices are on the axes of each space group's standard setting. Each crystal was relaxed beforehand in r²SCAN+rVV10 in VASP. The learned potential PET-MAD ranked its faces and endings, and with D3 chose the arrangement, and but for magnetic metals and some other magnets set the film's thinning and inner displacements and each slab's far face, which DFT holds as they are. r²SCAN+rVV10 in our DFT code (PAW, 480 eV, dipole correction) relaxed up to 6 Å on each side of the interface, and the same atoms of each slab alone, for up to three pairs of endings. The values are those of the pair with the highest work of separation less the cost of its two cuts, which is the potential's less what the bare slabs gain in DFT. Band edges are those of the unstrained bulk crystals in HSE06, plus any spin–orbit shift from r²SCAN in VASP, lined up by the atoms' potentials in each slab's middle, and followed to the interface along any field there.", "check_against_measurements": {"summary": "The valence offsets were compared with published measurements on 103 pairs, whatever face was measured, and the conduction offsets on 40, many of them derived from measured gaps. They were 0.91 and 0.93 eV off (root mean square). Half of the valence offsets were within 0.38 eV, but 19 missed by over 1 eV, and the worst by 3.9 eV. Sorted afterwards, those with a face that is said to be made neutral by a partly filled plane, or with a warning of a field, did no better than predicting no change, and those with a gap of over 6 eV were about 1.2 eV off. The work and the dipole are unchecked. About a fifth of the library was added after this comparison: most of its magnets, ordered alloys and semimetals, every crystal of over 24 atoms, and those with Pr, Nd or a noble gas.", "properties": {"valence offset": {"bar": "missed, with a mean error in a change of 0.92 eV, against a bar of 0.35 and 1.76 for predicting no change", "least_change_taken_as_resolved": "0.95 eV"}, "conduction offset": {"bar": "missed, with a mean error in a change of 0.70 eV, against a bar of 0.35 and 1.42 for predicting no change", "least_change_taken_as_resolved": "0.95 eV"}}}, "known_limit": "Our DFT code often warns that a k-mesh, which is shifted off Γ, lacks the crystal's symmetry. For 107 bulk crystals with that warning, the HSE06 gaps were within 0.1 eV of VASP's. Its effect on the slabs is untested.", "warnings": ["Nothing tests how far the two crystals would react in time, or whether this interface could be grown. Other faces, endings or oxygen contents can give very different values."], "caution": "Some of these results are doubtful; see the notes after them.", "substrate": {"formula": "InP", "space_group": "F-43m", "lattice_lengths_A": [5.886, 5.886, 5.886], "face": "(110)", "cells_in_the_ending": 1, "outer_planes_before_relaxing": "InP, InP at 2.1 Å", "on_the_relaxed_bare_face": "each element's outermost atom lies at a depth of 0.0 Å for P and 0.7 Å for In", "hse06_gap_eV": 1.38, "r2scan_rvv10_gap_without_spin_orbit_coupling_eV": 1.06, "spin_orbit_coupling_included": true, "bare_ionisation_energy_eV": 5.61, "bare_electron_affinity_eV": 4.23}, "film": {"formula": "Na2HgO2", "space_group": "I4/mmm", "lattice_lengths_A": [3.349, 3.349, 13.312], "face": "(110)", "cells_in_the_ending": 1, "outer_planes_before_relaxing": "Na₂HgO₂, Na₂HgO₂ at 2.4 Å", "on_the_relaxed_bare_face": "each element's outermost atom lies at a depth of 0.0 Å for Hg, 0.0 Å for O and 0.1 Å for Na", "note": "The lattice lengths are the unstrained crystal's, and the bare levels the strained film's.", "hse06_gap_eV": 2.79, "r2scan_rvv10_gap_without_spin_orbit_coupling_eV": 1.97, "spin_orbit_coupling_included": true, "bare_ionisation_energy_eV": 5.69, "bare_electron_affinity_eV": 2.9}, "fit": "3 cells of Na₂HgO₂(110) on 4 of InP(110), with [1-1-1] along [1-1-2], in 98.0 Å² and 208 atoms; the film is strained by +2.1% and +1.5% in the plane and −1.0% along its normal", "values": {"valence_offset_eV": -2.4, "conduction_offset_eV": -0.99, "work_of_separation_J_per_m2": 0.56, "shortest_distance_across_A": 2.2, "interface_dipole_eV": -2.32, "alignment": "staggered (type II), with the lower conduction edge in Na₂HgO₂ and the higher valence edge in InP"}, "standard_errors": {}, "definitions": {"valence_offset_eV": "The film's valence edge less the substrate's.", "conduction_offset_eV": "The film's conduction edge less the substrate's.", "work_of_separation_J_per_m2": "The energy to part the interface into two relaxed slabs, with the film still strained.", "shortest_distance_across_A": "The shortest distance between an atom of the substrate and one of the film.", "interface_dipole_eV": "How far joining raises the film's levels against the substrate's, from where a common vacuum level puts them."}, "search": ["the learned potential PET-MAD, with D3's dispersion, relaxed 32 placings, and has a work of separation of 0.66 J/m² for this one", "InP ends, before relaxing and in one cell of its face, in InP, InP at 2.1 Å", "Na₂HgO₂ ends, before relaxing and in one cell of its face, in Na₂HgO₂, Na₂HgO₂ at 2.4 Å"], "other_endings": [], "bonding": "shortest distance across 2.20 Å (O–In, the film's atom first); contacts within 1.17 times their covalent radii and 0.7 Å of both atoms' shortest: O–In 4.1 per nm² at 2.20–2.28 Å, Na–P 4.1 per nm² at 2.69–3.08 Å", "structure": {"cell_A": [[4.162, 5.886, 0.0], [-12.486, 5.886, 0.0], [0.0, 0.0, 53.76]], "symbols": "In P In P In P In P In P In P In P In P In P In P In P In P In P In P In P In P In P In P In P In P In P In P In P In P In P In P In P In P In P In P In P In P In P In P In P In P In P In P In P In P In P In P In P In P Na Na Hg O O Na Na Hg O O Na Na Hg O O Na Na Hg O O Na Na Hg O O Na Na Hg O O Na Na Hg O O Na Na Hg O O Na Na Hg O O Na Na Hg O O Na Na Hg O O Na Na Hg O O Na Na Hg O O Na Na Hg O O Na Na Hg O O Na Na Hg O O Na Na Hg O O Na Na Hg O O Na Na Hg O O Na Na Hg O O Na Na Hg O O Na Na Hg O O Na Na Hg O O Na Na Hg O O", "substrate_atoms": 88, "positions_from_the_learned_potential_A": [[-8.33, 5.47, 7.36], [-6.24, 10.12, 6.69], [-6.24, 8.82, 8.91], [-8.32, 7.35, 9.01], [-8.32, 5.87, 11.11], [-6.24, 10.27, 11.05], [-6.24, 8.83, 13.15], [-8.32, 7.36, 13.15], [-8.32, 5.89, 15.24], [-6.24, 10.3, 15.24], [-6.24, 8.83, 17.32], [-8.32, 7.36, 17.32], [-8.32, 5.89, 19.4], [-6.24, 10.3, 19.4], [-6.24, 8.83, 21.48], [-8.32, 7.36, 21.48], [-8.32, 5.92, 23.62], [-6.23, 10.3, 23.55], [-6.24, 8.9, 25.71], [-8.29, 7.38, 25.74], [-8.21, 5.67, 27.67], [-6.31, 10.39, 27.75], [-4.16, 5.47, 7.36], [-6.24, 4.23, 6.69], [-2.08, 8.82, 8.91], [-4.16, 7.35, 9.01], [-4.16, 5.87, 11.11], [-6.24, 4.38, 11.05], [-2.08, 8.83, 13.15], [-4.16, 7.36, 13.15], [-4.16, 5.89, 15.24], [-6.24, 4.41, 15.24], [-2.08, 8.83, 17.32], [-4.16, 7.36, 17.32], [-4.16, 5.89, 19.4], [-6.24, 4.41, 19.4], [-2.08, 8.83, 21.48], [-4.16, 7.36, 21.48], [-4.2, 5.9, 23.58], [-6.27, 4.4, 23.55], [-2.12, 8.75, 25.59], [-4.23, 7.31, 25.69], [-4.23, 5.54, 27.57], [-6.26, 4.07, 27.77], [-8.33, 11.35, 7.36], [2.08, 4.23, 6.69], [-10.4, 8.82, 8.91], [0.0, 1.47, 9.01], [-8.32, 11.75, 11.11], [2.08, 4.38, 11.05], [-10.41, 8.83, 13.15], [0.0, 1.47, 13.15], [0.0, 0.0, 15.24], [2.08, 4.41, 15.24], [-10.41, 8.83, 17.32], [0.0, 1.47, 17.32], [0.0, 0.0, 19.4], [2.08, 4.41, 19.4], [-10.41, 8.83, 21.48], [0.0, 1.47, 21.48], [-12.47, 5.88, 23.56], [2.11, 4.39, 23.55], [-10.38, 8.86, 25.69], [0.0, 1.53, 25.58], [4.02, 5.88, 27.58], [2.04, 4.34, 27.79], [-0.0, 5.47, 7.36], [-2.08, 4.23, 6.69], [-2.08, 2.93, 8.91], [0.0, 7.35, 9.01], [0.0, 5.87, 11.11], [-2.08, 4.38, 11.05], [-2.08, 2.94, 13.15], [0.0, 7.36, 13.15], [0.0, 5.89, 15.24], [-2.08, 4.41, 15.24], [-2.08, 2.94, 17.32], [0.0, 7.36, 17.32], [0.0, 5.89, 19.4], [-2.08, 4.41, 19.4], [-2.08, 2.94, 21.48], [0.0, 7.36, 21.48], [0.03, 5.86, 23.54], [-2.1, 4.45, 23.51], [-2.06, 3.0, 25.6], [0.03, 7.4, 25.53], [0.02, 5.81, 27.48], [-2.01, 4.31, 27.74], [-4.32, 5.08, 46.96], [-0.32, 7.93, 46.97], [-3.71, 8.47, 47.07], [-6.26, 3.74, 47.01], [-2.55, 3.38, 47.01], [-2.87, 3.15, 44.64], [-5.93, 3.99, 44.64], [-2.32, 6.51, 44.64], [-0.71, 7.7, 44.63], [-3.93, 5.33, 44.63], [-4.26, 5.08, 42.29], [-0.38, 7.94, 42.29], [-3.71, 8.48, 42.29], [-6.3, 3.83, 42.29], [-2.5, 3.3, 42.29], [-2.88, 3.12, 39.94], [-5.93, 4.01, 39.94], [-2.32, 6.51, 39.95], [-0.75, 7.76, 39.94], [-3.89, 5.27, 39.94], [-4.26, 5.08, 37.6], [-0.38, 7.94, 37.6], [-3.71, 8.48, 37.6], [-6.3, 3.83, 37.6], [-2.5, 3.3, 37.6], [-2.88, 3.12, 35.25], [-5.93, 4.01, 35.25], [-2.32, 6.51, 35.26], [-0.75, 7.76, 35.25], [-3.89, 5.27, 35.25], [-4.21, 5.09, 32.93], [-0.38, 7.94, 32.9], [-3.68, 8.44, 32.66], [-6.25, 3.8, 32.6], [-2.56, 3.3, 32.56], [-2.53, 2.48, 29.77], [-6.02, 4.59, 30.42], [-2.16, 6.8, 29.63], [-0.16, 6.94, 29.38], [-4.13, 6.3, 29.61], [-7.1, 9.01, 46.96], [-7.26, 5.97, 46.97], [-10.65, 6.51, 47.07], [-9.03, 7.67, 47.01], [-5.32, 7.31, 47.01], [-5.65, 7.07, 44.64], [-8.71, 7.91, 44.64], [-9.26, 4.55, 44.64], [-7.65, 5.73, 44.63], [-6.7, 9.25, 44.63], [-7.04, 9.0, 42.29], [-7.31, 5.98, 42.29], [-10.65, 6.51, 42.29], [-9.07, 7.76, 42.29], [-5.28, 7.23, 42.29], [-5.65, 7.04, 39.94], [-8.7, 7.94, 39.94], [-9.26, 4.55, 39.95], [-7.68, 5.79, 39.94], [-6.67, 9.19, 39.94], [-7.04, 9.0, 37.6], [-7.31, 5.98, 37.6], [-10.65, 6.51, 37.6], [-9.07, 7.76, 37.6], [-5.28, 7.23, 37.6], [-5.65, 7.04, 35.25], [-8.7, 7.94, 35.25], [-9.26, 4.55, 35.26], [-7.68, 5.79, 35.25], [-6.67, 9.19, 35.25], [-7.05, 9.05, 33.04], [-7.3, 5.98, 32.99], [-10.67, 6.53, 32.9], [-8.96, 7.59, 32.94], [-5.25, 7.19, 32.77], [-5.8, 7.52, 30.34], [-8.63, 8.06, 30.67], [-9.43, 4.76, 30.43], [-7.91, 6.06, 29.86], [-6.75, 9.41, 30.92], [-1.55, 1.16, 46.96], [2.45, 4.01, 46.97], [-0.93, 4.55, 47.07], [0.68, 5.71, 47.01], [-8.1, 11.23, 47.01], [-8.42, 10.99, 44.64], [1.0, 5.95, 44.64], [0.46, 2.58, 44.64], [2.06, 3.77, 44.63], [-1.16, 1.4, 44.63], [-1.49, 1.16, 42.29], [2.4, 4.01, 42.29], [-0.93, 4.55, 42.29], [0.64, 5.79, 42.29], [-8.05, 11.15, 42.29], [-8.42, 10.97, 39.94], [1.01, 5.98, 39.94], [0.45, 2.59, 39.95], [2.03, 3.83, 39.94], [-1.12, 1.34, 39.94], [-1.49, 1.16, 37.6], [2.4, 4.01, 37.6], [-0.93, 4.55, 37.6], [0.64, 5.79, 37.6], [-8.05, 11.15, 37.6], [-8.42, 10.97, 35.25], [1.01, 5.98, 35.25], [0.45, 2.59, 35.26], [2.03, 3.83, 35.25], [-1.12, 1.34, 35.25], [-1.55, 1.18, 33.01], [2.39, 3.94, 33.02], [-0.98, 4.54, 32.68], [0.58, 5.79, 32.79], [-8.21, 11.35, 32.9], [-8.46, 10.84, 30.65], [1.07, 5.47, 30.52], [0.8, 2.34, 30.05], [2.12, 3.57, 30.88], [-0.59, 1.01, 29.45]], "relaxed_positions_A": [[-8.33, 5.47, 7.36], [-6.24, 10.12, 6.69], [-6.24, 8.82, 8.91], [-8.32, 7.35, 9.01], [-8.32, 5.87, 11.11], [-6.24, 10.27, 11.05], [-6.24, 8.83, 13.15], [-8.32, 7.36, 13.15], [-8.32, 5.89, 15.24], [-6.24, 10.3, 15.24], [-6.24, 8.83, 17.32], [-8.32, 7.36, 17.32], [-8.32, 5.89, 19.4], [-6.24, 10.3, 19.4], [-6.24, 8.83, 21.48], [-8.32, 7.36, 21.48], [-8.33, 5.92, 23.6], [-6.24, 10.31, 23.55], [-6.26, 8.89, 25.66], [-8.31, 7.36, 25.73], [-8.24, 5.61, 27.61], [-6.32, 10.3, 27.77], [-4.16, 5.47, 7.36], [-6.24, 4.23, 6.69], [-2.08, 8.82, 8.91], [-4.16, 7.35, 9.01], [-4.16, 5.87, 11.11], [-6.24, 4.38, 11.05], [-2.08, 8.83, 13.15], [-4.16, 7.36, 13.15], [-4.16, 5.89, 15.24], [-6.24, 4.41, 15.24], [-2.08, 8.83, 17.32], [-4.16, 7.36, 17.32], [-4.16, 5.89, 19.4], [-6.24, 4.41, 19.4], [-2.08, 8.83, 21.48], [-4.16, 7.36, 21.48], [-4.21, 5.89, 23.56], [-6.28, 4.39, 23.57], [-2.12, 8.74, 25.61], [-4.24, 7.31, 25.68], [-4.27, 5.54, 27.54], [-6.28, 4.02, 27.83], [-8.33, 11.35, 7.36], [2.08, 4.23, 6.69], [-10.4, 8.82, 8.91], [0.0, 1.47, 9.01], [-8.32, 11.75, 11.11], [2.08, 4.38, 11.05], [-10.41, 8.83, 13.15], [0.0, 1.47, 13.15], [0.0, 0.0, 15.24], [2.08, 4.41, 15.24], [-10.41, 8.83, 17.32], [0.0, 1.47, 17.32], [0.0, 0.0, 19.4], [2.08, 4.41, 19.4], [-10.41, 8.83, 21.48], [0.0, 1.47, 21.48], [-12.49, 5.88, 23.55], [2.1, 4.38, 23.57], [-10.41, 8.85, 25.71], [-0.01, 1.51, 25.6], [4.02, 5.81, 27.55], [2.02, 4.28, 27.86], [-0.0, 5.47, 7.36], [-2.08, 4.23, 6.69], [-2.08, 2.93, 8.91], [0.0, 7.35, 9.01], [0.0, 5.87, 11.11], [-2.08, 4.38, 11.05], [-2.08, 2.94, 13.15], [0.0, 7.36, 13.15], [0.0, 5.89, 15.24], [-2.08, 4.41, 15.24], [-2.08, 2.94, 17.32], [0.0, 7.36, 17.32], [0.0, 5.89, 19.4], [-2.08, 4.41, 19.4], [-2.08, 2.94, 21.48], [0.0, 7.36, 21.48], [0.02, 5.86, 23.53], [-2.1, 4.45, 23.53], [-2.08, 2.99, 25.6], [0.02, 7.37, 25.57], [-0.01, 5.75, 27.49], [-2.06, 4.31, 27.75], [-4.27, 5.1, 47.04], [-0.27, 7.95, 47.04], [-3.66, 8.49, 47.14], [-6.21, 3.77, 47.08], [-2.5, 3.4, 47.08], [-2.82, 3.17, 44.71], [-5.88, 4.01, 44.71], [-2.27, 6.53, 44.71], [-0.66, 7.72, 44.71], [-3.88, 5.35, 44.71], [-4.21, 5.1, 42.36], [-0.33, 7.96, 42.36], [-3.66, 8.5, 42.36], [-6.25, 3.85, 42.36], [-2.45, 3.32, 42.36], [-2.82, 3.14, 40.02], [-5.88, 4.04, 40.02], [-2.27, 6.53, 40.02], [-0.7, 7.78, 40.02], [-3.84, 5.29, 40.02], [-4.21, 5.1, 37.67], [-0.33, 7.96, 37.67], [-3.66, 8.5, 37.68], [-6.25, 3.85, 37.67], [-2.45, 3.32, 37.67], [-2.82, 3.14, 35.33], [-5.88, 4.04, 35.33], [-2.27, 6.53, 35.33], [-0.7, 7.78, 35.33], [-3.84, 5.29, 35.33], [-4.16, 5.12, 33.0], [-0.33, 7.99, 32.89], [-3.63, 8.48, 32.73], [-6.21, 3.86, 32.6], [-2.49, 3.37, 32.89], [-2.53, 2.22, 29.37], [-5.95, 4.92, 30.43], [-2.25, 6.85, 29.61], [-0.23, 6.86, 29.42], [-4.24, 6.46, 29.55], [-7.05, 9.03, 47.04], [-7.2, 5.99, 47.04], [-10.59, 6.53, 47.14], [-8.98, 7.69, 47.08], [-5.27, 7.33, 47.08], [-5.59, 7.09, 44.71], [-8.66, 7.93, 44.71], [-9.2, 4.57, 44.71], [-7.6, 5.75, 44.71], [-6.65, 9.27, 44.71], [-6.99, 9.03, 42.36], [-7.26, 6.0, 42.36], [-10.59, 6.53, 42.36], [-9.02, 7.78, 42.36], [-5.23, 7.25, 42.36], [-5.6, 7.06, 40.02], [-8.65, 7.96, 40.02], [-9.21, 4.57, 40.02], [-7.63, 5.81, 40.02], [-6.61, 9.21, 40.02], [-6.99, 9.03, 37.67], [-7.26, 6.0, 37.67], [-10.59, 6.53, 37.68], [-9.02, 7.78, 37.67], [-5.23, 7.25, 37.67], [-5.6, 7.06, 35.33], [-8.65, 7.96, 35.33], [-9.21, 4.57, 35.33], [-7.63, 5.81, 35.33], [-6.61, 9.21, 35.33], [-6.9, 8.98, 33.08], [-7.22, 6.01, 33.01], [-10.62, 6.54, 32.96], [-8.92, 7.58, 33.05], [-5.13, 7.22, 33.03], [-5.98, 7.87, 29.4], [-8.61, 8.04, 30.78], [-9.4, 4.8, 30.46], [-7.97, 6.12, 29.81], [-6.66, 9.37, 30.97], [-1.5, 1.18, 47.04], [2.51, 4.03, 47.04], [-0.88, 4.57, 47.14], [0.73, 5.73, 47.08], [-8.05, 11.25, 47.08], [-8.37, 11.01, 44.71], [1.05, 5.97, 44.71], [0.51, 2.61, 44.71], [2.12, 3.79, 44.71], [-1.1, 1.42, 44.71], [-1.44, 1.18, 42.36], [2.45, 4.04, 42.36], [-0.88, 4.57, 42.36], [0.69, 5.81, 42.36], [-8.0, 11.17, 42.36], [-8.37, 10.99, 40.02], [1.06, 6.0, 40.02], [0.51, 2.61, 40.02], [2.08, 3.85, 40.02], [-1.06, 1.36, 40.02], [-1.44, 1.18, 37.67], [2.45, 4.04, 37.67], [-0.88, 4.57, 37.68], [0.69, 5.81, 37.67], [-8.0, 11.17, 37.67], [-8.37, 10.99, 35.33], [1.06, 6.0, 35.33], [0.51, 2.61, 35.33], [2.08, 3.85, 35.33], [-1.06, 1.36, 35.33], [-1.5, 1.22, 33.04], [2.47, 3.97, 33.09], [-0.92, 4.59, 32.86], [0.64, 5.84, 32.88], [-8.16, 11.37, 32.95], [-8.44, 10.79, 30.65], [1.02, 5.39, 30.56], [0.78, 2.27, 30.11], [2.06, 3.48, 31.02], [-0.58, 0.94, 29.45]], "largest_force_eV_per_A": 0.022}, "notes_on_the_results": {"warnings": ["The joined cell has rearranged, moving an atom of O in Na₂HgO₂ by 1.7 Å, and another search could end elsewhere.", "The crystals have begun to react or mix, and the values include that. These atoms have lost at least half of their shortest bonds to their own crystal, and are bonded to the other: 1 Na of Na₂HgO₂ (from O to P)."]}, "run_times": ["structure search with the learned potential PET-MAD and D3 (208 atoms): 445 s on 16 vCPUs (AMD EPYC).", "r²SCAN+rVV10 potentials and edges of a bulk crystal in our DFT code, 2 runs (2 to 5 atoms): 4 to 13 s each on 16 vCPUs (AMD EPYC, Intel Xeon).", "HSE06 band edges of a bulk crystal in our DFT code, 2 runs (2 to 5 atoms): 7 to 19 s each on 16 vCPUs (AMD EPYC, Intel Xeon).", "r²SCAN+rVV10 relaxation of a slab in our DFT code, 3 runs (88 to 208 atoms): 81 to 717 s each on 16 vCPUs (AMD EPYC, Intel Xeon).", "r²SCAN+rVV10 single point of a slab in our DFT code, 3 runs (88 to 208 atoms): 56 to 398 s each on 16 vCPUs (AMD EPYC)."]}